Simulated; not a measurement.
{"formula": "MgRhGa4", "space_group": "Pmma", "property": "plasma frequency and Fermi velocity", "method": {"name": "r²SCAN", "program": "The DFT code and BoltzTraP2 26.3.1", "known_error": "In our tests on 28 metals, its plasma frequencies missed the measured ones by 13% in the median and were mostly too high, most of all in the magnets Fe and FeSn, at 1.7 and 2.6 times the measured."}, "notes": ["BoltzTraP2 interpolated the bands from 1183 irreducible k-points. The sums over the Fermi surface are at 300 K, without spin–orbit coupling. The plasma frequency is Drude's, unscreened. All electrons are taken to have one mean free path λ, which isn't calculated. Correlations that make electrons heavier are left out."], "structure": {"cell": {"a": 8.029, "b": 3.818, "c": 6.61}, "sites": [["Mg", "2e", 0.25, 0, 0.4052], ["Rh", "2e", 0.25, 0, 0.8026], ["Ga", "2a", 0, 0, 0], ["Ga", "2f", 0.25, 0.5, 0.0783], ["Ga", "4j", 0.0559, 0.5, 0.6827]], "relaxed_in": "r²SCAN", "starting_structure": "a guess, made by putting other elements into a known structure and scaling its cell"}, "values": {"plasma_frequency_eV": 4.38, "rms_fermi_velocity_1e5_m_per_s": 7.56, "resistivity_times_mean_free_path_1e-16_ohm_m2": 21.2, "lowest_plasma_frequency_eV": 3.71, "highest_plasma_frequency_eV": 5.16, "resistivity_times_mean_free_path_along_best_axis_1e-16_ohm_m2": 15.6, "resistivity_times_mean_free_path_along_worst_axis_1e-16_ohm_m2": 28.3}, "ground_state": {"method": "r²SCAN", "program": "dft", "energy_above_hull_meV_per_atom": 31, "magnetic_order": "none"}, "notes_on_the_results": {"notes": ["The plasma frequency is 5.16 eV along b, 4.13 along a and 3.71 along c, with a root mean square of 4.38. On their own k-mesh, these sums have 0.22 states per eV and atom at the Fermi level.", "The resistivity times λ is 15.6 × 10⁻¹⁶ Ω m² along b, 23.7 along a and 28.3 along c, with a harmonic mean of 21.2."]}, "run_times": {"this_property": ["r²SCAN single point with band energies, 7 runs (12 atoms, 250 k-points): from 11 s (bands at 75 k-points) to 35 s (bands at 1,183 k-points) on 16 vCPUs (AMD EPYC), summing to 2.1 min.", "BoltzTraP2, band interpolation and Boltzmann transport, 4 runs (12 atoms): from 7 s (6 bands, 75 irreducible k-points) to 10 s (7 bands, 1,183 irreducible k-points) on 4 vCPUs (AMD EPYC), summing to 31 s.", "Together these used 36 vCPU-minutes."]}}